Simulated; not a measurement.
{"series": "Adsorption of light diatomic gases on Ru(0001), with a full layer of H in fcc hollows", "what_changes": "the molecule", "about": "These values are gathered from the members' own records, and the series may have further members that aren't given here. A pair of members is compared in the methods that have both. The methods disagree on it if two put it in opposite orders, each by more than any stated margin, and it's otherwise too close to tell if one is within that margin. Signs are counted likewise. A percentage is null where the mean size is within the margin. Agreement between methods doesn't show that they're right.", "quantities": [{"quantity": "adsorption energy, in eV", "methods_and_checks": ["Plane-wave PAW DFT, with one adsorbate in a periodic slab's cell. A learned potential proposed the poses, r²SCAN+rVV10 relaxed the best, and the other functionals took its lowest structure, which they relaxed again on metals and left as it was elsewhere, so another form may be lower in them. Each value is for the lowest structure found in which the adsorbate stays whole, counted from the clean slab and the free adsorbate, and is negative for binding. A member that reacted in every start, or in effect in its lowest structure, is missing. Reactions weren't searched for and no barrier was calculated, so a member with no remark on a lower product may be only metastable too. Members can also differ in their cell, as each one's coverage shows, and unlike surfaces in their slab's thickness and in how fully they're ended."], "members": [{"member": "H2", "note": "1.0 per nm²; no bond to the surface; its class is unchecked against measurements", "r²SCAN+rVV10": -0.04, "rev-vdW-DF2": -0.05, "vdW-DF2": -0.05}, {"member": "N2", "note": "1.0 per nm²; no bond to the surface; its class is unchecked against measurements", "r²SCAN+rVV10": -0.11, "rev-vdW-DF2": -0.09, "vdW-DF2": -0.1}, {"member": "CO", "note": "1.0 per nm²; C bonded to the surface's Ru at 1.84 Å; its class is unchecked against measurements", "r²SCAN+rVV10": -0.9, "rev-vdW-DF2": -0.79, "vdW-DF2": -0.47, "RPBE": -0.5}, {"member": "NO", "note": "1.0 per nm²; N bonded to the surface's Ru at 2.04 Å; its class is unchecked against measurements", "r²SCAN+rVV10": -1.34, "rev-vdW-DF2": -1.42, "vdW-DF2": -0.91, "RPBE": -0.79}, {"member": "O2", "note": "1.0 per nm²; O bonded to the surface's Ru at 2.02 Å; the search also met a lower product of a reaction, at -1.27 eV in r²SCAN+rVV10; its class is unchecked against measurements", "r²SCAN+rVV10": -0.64, "rev-vdW-DF2": -0.74, "vdW-DF2": -0.6, "RPBE": 0.02}], "agreement": {"margin": 0.05, "all methods": {"on_each_member's_sign": {"agree": 3, "disagree": 0, "too_close_to_tell": 2}, "on_each_pair's_order": {"agree": 8, "disagree": 1, "too_close_to_tell": 1}}, "rev-vdW-DF2 against r²SCAN+rVV10": {"on_each_member's_sign": {"agree": 4, "disagree": 0, "too_close_to_tell": 1}, "on_each_pair's_order": {"agree": 8, "disagree": 0, "too_close_to_tell": 2}, "mean_difference": -0.012, "mean_absolute_difference_as_percent_of_the_mean_size": 10.6, "mean_absolute_difference_in_changes_between_members_as_percent_of_their_mean_size": 15.3}, "vdW-DF2 against r²SCAN+rVV10": {"on_each_member's_sign": {"agree": 4, "disagree": 0, "too_close_to_tell": 1}, "on_each_pair's_order": {"agree": 8, "disagree": 1, "too_close_to_tell": 1}, "mean_difference": 0.18, "mean_absolute_difference_as_percent_of_the_mean_size": 30.4, "mean_absolute_difference_in_changes_between_members_as_percent_of_their_mean_size": 38.3}, "RPBE against r²SCAN+rVV10": {"on_each_member's_sign": {"agree": 2, "disagree": 0, "too_close_to_tell": 1}, "on_each_pair's_order": {"agree": 3, "disagree": 0}, "mean_difference": 0.537, "mean_absolute_difference_as_percent_of_the_mean_size": 55.9, "mean_absolute_difference_in_changes_between_members_as_percent_of_their_mean_size": 37.1}}}]}